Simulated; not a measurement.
{"series": "Ordered monolayers: R = octadecyl; hydroxylated α-Al₂O₃(0001), with 15.3 bridging OH per nm²; 3.41 molecules per nm²", "what_changes": "the head", "about": "These values are gathered from the members' own records, and the series may have further members that aren't given here. A pair of members is compared in the methods that have both. The methods disagree on it if two put it in opposite orders, each by more than any stated margin, and it's otherwise too close to tell if one is within that margin. Signs are counted likewise. A percentage is null where the mean size is within the margin. Agreement between methods doesn't show that they're right.", "quantities": [{"quantity": "the energy of the equation, per molecule, in eV", "methods_and_checks": ["Plane-wave PAW DFT in VASP 6.6.1, at 0 K with no vibrations. rev-vdW-DF2 relaxed the structures, and r²SCAN+rVV10, optB88-vdW and BEEF-vdW are single points on those. These calculations missed our marks against measured monolayers, as their changes of work function are off by 69 to 87%, mostly too negative, and their energies are unchecked. A second, harder search of 55 random layers found a packing over 0.1 eV lower for 3 of them, by up to 0.3 eV (16%). It moved their changes of work function, which depend strongly on the packing, by about 0.14 eV (12%) on average, and by up to 1.6 eV."], "members": [{"member": "O–H* + R–Si(OH)₃ → O–Si(OH)₂R* + H₂O", "rev-vdW-DF2": -1.81, "r²SCAN+rVV10": -1.83, "optB88-vdW": -2.49, "BEEF-vdW": -1.18}, {"member": "O–H* + R–SiMe₂(NMe₂) → O–SiMe₂R* + HNMe₂", "note": "This layer is overcrowded: in rev-vdW-DF2 that of 2.56 per nm², at -1.60 eV a molecule, is lower even per area.", "rev-vdW-DF2": -0.74, "r²SCAN+rVV10": -0.83, "optB88-vdW": -1.42, "BEEF-vdW": -0.03}], "agreement": {"margin": 0.1, "all methods": {"on_each_member's_sign": {"agree": 1, "disagree": 0, "too_close_to_tell": 1}, "on_each_pair's_order": {"agree": 1, "disagree": 0}}, "r²SCAN+rVV10 against rev-vdW-DF2": {"on_each_member's_sign": {"agree": 2, "disagree": 0}, "on_each_pair's_order": {"agree": 1, "disagree": 0}, "mean_difference": -0.055, "mean_absolute_difference_as_percent_of_the_mean_size": 4.3, "mean_absolute_difference_in_changes_between_members_as_percent_of_their_mean_size": 6.5}, "optB88-vdW against rev-vdW-DF2": {"on_each_member's_sign": {"agree": 2, "disagree": 0}, "on_each_pair's_order": {"agree": 1, "disagree": 0}, "mean_difference": -0.68, "mean_absolute_difference_as_percent_of_the_mean_size": 53.3, "mean_absolute_difference_in_changes_between_members_as_percent_of_their_mean_size": 0.0}, "BEEF-vdW against rev-vdW-DF2": {"on_each_member's_sign": {"agree": 1, "disagree": 0, "too_close_to_tell": 1}, "on_each_pair's_order": {"agree": 1, "disagree": 0}, "mean_difference": 0.67, "mean_absolute_difference_as_percent_of_the_mean_size": 52.5, "mean_absolute_difference_in_changes_between_members_as_percent_of_their_mean_size": 7.5}}}, {"quantity": "the change of work function, in eV", "methods_and_checks": ["Plane-wave PAW DFT in VASP 6.6.1, at 0 K with no vibrations. rev-vdW-DF2 relaxed the structures, and r²SCAN+rVV10, optB88-vdW and BEEF-vdW are single points on those. These calculations missed our marks against measured monolayers, as their changes of work function are off by 69 to 87%, mostly too negative, and their energies are unchecked. A second, harder search of 55 random layers found a packing over 0.1 eV lower for 3 of them, by up to 0.3 eV (16%). It moved their changes of work function, which depend strongly on the packing, by about 0.14 eV (12%) on average, and by up to 1.6 eV."], "members": [{"member": "O–H* + R–Si(OH)₃ → O–Si(OH)₂R* + H₂O", "rev-vdW-DF2": 1.0, "r²SCAN+rVV10": 1.05, "optB88-vdW": 1.0, "BEEF-vdW": 1.01}, {"member": "O–H* + R–SiMe₂(NMe₂) → O–SiMe₂R* + HNMe₂", "note": "This layer is overcrowded: in rev-vdW-DF2 that of 2.56 per nm², at -1.60 eV a molecule, is lower even per area.", "rev-vdW-DF2": 0.51, "r²SCAN+rVV10": 0.57, "optB88-vdW": 0.52, "BEEF-vdW": 0.54}], "agreement": {"margin": 0.3, "all methods": {"on_each_member's_sign": {"agree": 2, "disagree": 0}, "on_each_pair's_order": {"agree": 1, "disagree": 0}}, "r²SCAN+rVV10 against rev-vdW-DF2": {"on_each_member's_sign": {"agree": 2, "disagree": 0}, "on_each_pair's_order": {"agree": 1, "disagree": 0}, "mean_difference": 0.055, "mean_absolute_difference_as_percent_of_the_mean_size": 7.3, "mean_absolute_difference_in_changes_between_members_as_percent_of_their_mean_size": 2.0}, "optB88-vdW against rev-vdW-DF2": {"on_each_member's_sign": {"agree": 2, "disagree": 0}, "on_each_pair's_order": {"agree": 1, "disagree": 0}, "mean_difference": 0.005, "mean_absolute_difference_as_percent_of_the_mean_size": 0.7, "mean_absolute_difference_in_changes_between_members_as_percent_of_their_mean_size": 2.0}, "BEEF-vdW against rev-vdW-DF2": {"on_each_member's_sign": {"agree": 2, "disagree": 0}, "on_each_pair's_order": {"agree": 1, "disagree": 0}, "mean_difference": 0.02, "mean_absolute_difference_as_percent_of_the_mean_size": 2.6, "mean_absolute_difference_in_changes_between_members_as_percent_of_their_mean_size": 4.1}}}]}